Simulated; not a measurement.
{"reaction": "In(CH3)3 + Al(C2H5)3 → In(C2H5)(CH3)2 + Al(C2H5)2(CH3)", "what": "Exchange of ligands in the gas: CH3 on In changes places with C2H5 on the Al of Al(C2H5)3.", "about": "One reaction of two uncharged molecules in the gas. The first is a precursor for atomic layer or chemical vapour deposition, a fragment of one or the product of its earlier exchanges, and the other a co-reactant, etchant, by-product or radical that it may meet. Such reactions run where doses overlap, and are only analogues of those on a surface. The reaction was listed by rule, so the same pair may react faster in another way, and its molecules may never have been made. Each is taken as a monomer, though some, such as BH3 and many of Al's, dimerise. Formulas show which atoms are joined, and no multiple bonds.", "method": {"program": "PySCF 2.15.1, in Gaussian basis sets with density fitting. Elements beyond Kr have scalar-relativistic core potentials, and lighter ones no relativity.", "search": "The learned potential OrbMol-v2 searched each molecule's shapes, conformers and spins. It sought the path from random guesses with the bonds half made, and by drawing the free molecules together, and followed each saddle down on both sides. Isomers of one complex are taken to interconvert freely.", "structures": "The lowest few forms of each molecule and the lowest path's saddles were relaxed in ωB97X-D3(BJ), in def2-TZVP with def2-SVP on C and H. So were that path's intermediates, and the reactants' complex and the deepest one where the potential binds them by over 34 kJ/mol, in one whole spin. That functional also gave the harmonic vibrations (by finite differences), the dipoles, the Mayer bond orders and the Hirshfeld charges, whose free atoms are spherical, spin-restricted Hartree–Fock ones.", "energies": "Single points on those structures in def2-TZVPD, with no counterpoise correction. ωB97M-V is the main method, and each molecule has the spin that is lowest in it. Open shells are unrestricted, and so is a singlet saddle, pair's complex or molecule with a partly filled d shell, where ωB97X-D3(BJ) finds that lower. Those states were tested for stability only in that functional, from which the others start. The d⁰ molecules of Cr, Ru and Os were tested too, unless a doubt says otherwise, but are taken as open shells only where all four functionals prefer that by 8 kJ/mol or more, since exact exchange favours it. Other singlet molecules are restricted and untested. r²SCAN has no exact exchange, and usually puts barriers too low. Spin–orbit coupling is left out, but for the levels of free O, OH and halogen atoms, which are from separate first-order PBE0 runs in our DFT code.", "CCSD(T)": "On restricted Hartree–Fock orbitals with a frozen core, in def2-TZVPP, plus MP2's change on going to def2-QZVPP. It isn't extrapolated to a complete basis. Transition metals' outer s and p shells, and the d shells of Ga to Br and In to I, are correlated in these valence bases with no counterpoise correction, which overbinds their saddles and complexes (by up to 26 kJ/mol, or 39%, in a few tests in MP2).", "thermal_terms": "Ideal gases at 1 bar, of rigid rotors with unscaled harmonic vibrations, each in one conformer. The entropy of modes under about 100 cm⁻¹ is damped by Grimme's formula. All the methods share these terms.", "rates": "Transition-state theory from the free reactants over each saddle, with Eckart's tunnelling. That is in series with their meeting, as hard spheres 5 Å across, and with the products' parting, by detailed balance with such a meeting (or for a single product, with its falling apart at kT/h). They're forward rates, in the limit of high pressure, with any complex in a steady state. An error of 10 kJ/mol changes one eightfold at 300 °C. The shared entropies' error can be tenfold too, and isn't in the spread."}, "known_errors": ["Against measurements on small molecules, ωB97M-V missed three of our five marks. Its reaction enthalpies are off by 7 kJ/mol on average (8%) in 27 cases with no transition metal, which passed, and by 20 (24%) in 14 with one, which missed. Its 16 rates of abstraction are off threefold on average, which passed. Its 12 other rates are off twentyfold, and their changes between like cases by 106%, which missed. The worst are its only two of transition metals: Ti(NMe2)4 with NH3 is ten million times too slow, for no known reason, and Fe(CO)4 with H2, which changes spin, 20,000 times too fast. Its 20 activation energies are off by 7 kJ/mol (42%), which missed. In that order CCSD(T), which lacks that Ti case, is off by 6%, 16%, elevenfold, eightfold and 21%. Four more cases have no calculated rate. Nearly all the rates are of silanes and germanes, and none is of Mo, W, Ru, Rh or Ir, nor of an exchange between centres, a silylation, an addition to an oxo or a transfer of O.", "In 47 random cases with a rate, most of them small, a separate search from other random starts gave one over ten times higher in 1 (2%), by 300,000 times, and over ten times lower in 2.", "DFT refines only the potential's lowest saddle for a stage, unless that fails. "], "molecules": {"In(CH3)3": {"spin": "singlet", "reacting_bonds": ["In–C 2.15 Å, order 1.03"], "charges_e": ["In +0.60"], "dipole_D": 0.01, "symmetry_number": 6}, "Al(C2H5)3": {"spin": "singlet", "reacting_bonds": ["Al–C 1.96 Å, order 1.03"], "charges_e": ["Al +0.57"], "dipole_D": 0.0, "symmetry_number": 3}, "In(C2H5)(CH3)2": {"spin": "singlet", "reacting_bonds": ["In–C 2.16 Å, order 0.97"], "charges_e": ["In +0.59"], "dipole_D": 0.13, "symmetry_number": 1}, "Al(C2H5)2(CH3)": {"spin": "singlet", "reacting_bonds": ["Al–C 1.96 Å, order 1.08"], "charges_e": ["Al +0.58"], "dipole_D": 0.1, "symmetry_number": 1}}, "reaction_enthalpy_at_298_K_kJ_mol": {"ωB97M-V": -2.0, "PW6B95-D3(BJ)": -2.2, "PBE0-D3(BJ)": -2.2, "r²SCAN-D4": -3.1, "CCSD(T)": -3.9, "range": "1.9 kJ/mol, of values near zero", "signs": "too near zero to tell"}, "of_which_zero_point_kJ_mol": 0.3, "reaction_entropy_at_298_K_J_mol_K": 13.2, "ωB97M-V_reaction_free_energy_at_1_bar_kJ_mol": {"100 °C": -7.0, "200 °C": -8.5, "300 °C": -9.9, "400 °C": -11.4}, "paths": [{"whole_spin": "singlet", "tries": 100, "path": "The lowest found. A lower one may exist.", "stages": [{"no_barrier": "On the potential the free reactants can fall together into an intermediate with both the old and the new bonds with no barrier. ωB97X-D3(BJ) single points at 18 places on that approach, from +5 to -97 kJ/mol over those molecules in their lowest spins, show none over 4 kJ/mol, though one between two of them wouldn't show, and that functional and basis tend to bind more than ωB97M-V does."}, {"no_barrier": "On the potential the free products can fall together into an intermediate with both the old and the new bonds with no barrier. ωB97X-D3(BJ) single points at 20 places on that approach, from +5 to -98 kJ/mol over those molecules in their lowest spins, show none over 4 kJ/mol, though one between two of them wouldn't show, and that functional and basis tend to bind more than ωB97M-V does."}], "lowest_complexes_found": [{"what": "the products' complex", "enthalpy_over_the_free_reactants_at_298_K_kJ_mol": {"ωB97M-V": -66.5, "PW6B95-D3(BJ)": -69.6, "PBE0-D3(BJ)": -70.1, "r²SCAN-D4": -74.5, "range": "8.0 kJ/mol, 11% of their mean size", "signs": "agree"}, "entropy_at_298_K_J_mol_K": -214.9, "parting": ["In–C 4.26 Å, order 0.00", "Al–C 3.88 Å, order 0.00"], "forming": ["In–C 2.15 Å, order 1.03", "Al–C 1.96 Å, order 1.15"], "other_bonds_between_the_two": ["In–Al 2.69 Å, order 0.15", "In–C 2.39 Å, order 0.38", "C–Al 2.12 Å, order 0.69"], "charge_on_the_first_reactants_atoms_e": 0.05}, {"what": "an intermediate with both the old and the new bonds", "enthalpy_over_the_free_reactants_at_298_K_kJ_mol": {"ωB97M-V": -62.1, "PW6B95-D3(BJ)": -64.4, "PBE0-D3(BJ)": -65.6, "r²SCAN-D4": -69.1, "range": "7.0 kJ/mol, 11% of their mean size", "signs": "agree"}, "entropy_at_298_K_J_mol_K": -205.2, "parting": ["In–C 2.38 Å, order 0.43", "Al–C 2.16 Å, order 0.64"], "forming": ["In–C 2.38 Å, order 0.38", "Al–C 2.12 Å, order 0.70"], "other_bonds_between_the_two": ["In–Al 2.70 Å, order 0.14"], "charge_on_the_first_reactants_atoms_e": 0.09}]}], "rates": {"no_saddle": "The methods enter only by the reaction's free energy, so their agreement says nothing of the rate's error.", "°C": [100, 200, 300, 400], "log10_rate_constant_cm3_per_molecule_and_s": {"ωB97M-V": [-9.6, -9.6, -9.5, -9.5], "PW6B95-D3(BJ)": [-9.6, -9.6, -9.5, -9.5], "PBE0-D3(BJ)": [-9.6, -9.6, -9.5, -9.5], "r²SCAN-D4": [-9.6, -9.6, -9.5, -9.5], "CCSD(T)": [-9.6, -9.5, -9.5, -9.5], "range": [0.0, 0.1, 0.0, 0.0]}, "ωB97M-V_log10_chance_per_collision": [0.0, 0.0, -0.1, -0.1], "ωB97M-V_limited_at_300_°C_by": "the reactants' meeting, so this is only a ceiling, and the need to line up can make the real rate far lower"}, "run_times": ["search over shapes, conformers and spins, with the learned potential OrbMol-v2, 4 runs (13 to 22 atoms): 17 to 98 s each on 4 vCPUs (AMD EPYC).", "ωB97X-D3(BJ) relaxations and vibrations, and single points in four functionals, in PySCF (13 atoms): 356 s on 4 vCPUs (AMD EPYC).", "ωB97X-D3(BJ) relaxations and vibrations, and single points in four functionals, in PySCF, 3 runs (16 to 22 atoms): 378 to 856 s each on 8 vCPUs (AMD EPYC).", "search for a reaction's path, with the learned potential OrbMol-v2 (35 atoms): 1,964 s on 16 vCPUs (AMD EPYC).", "ωB97X-D3(BJ) single points along a path, in PySCF, 2 runs (35 atoms): 430 to 439 s each on 16 vCPUs (AMD EPYC).", "ωB97X-D3(BJ) relaxation of a complex, its vibrations, and single points in four functionals, in PySCF, 3 runs (35 atoms): 3,476 to 4,439 s each on 16 vCPUs (AMD EPYC).", "CCSD(T) in a triple-zeta basis, and MP2 in that and a quadruple-zeta one, in PySCF (13 atoms): 517 s on 8 vCPUs (AMD EPYC).", "CCSD(T) in a triple-zeta basis, and MP2 in that and a quadruple-zeta one, in PySCF (22 atoms): 1,993 s on 32 vCPUs (AMD EPYC).", "CCSD(T) in a triple-zeta basis, and MP2 in that and a quadruple-zeta one, in PySCF, 2 runs (16 to 19 atoms): 995 to 1,734 s each on 16 vCPUs (AMD EPYC)."]}